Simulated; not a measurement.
{"material": "R-3m Ba₂NF(10-14) on Fddd Ag₂SO₄(011)", "family": "junctions of semiconductors and insulators", "design": {"substrate": "Ag2SO4", "film": "Ba2NF", "fit": 1}, "method": "One abrupt interface between two stoichiometric slabs in vacuum, at 0 K, with the film strained to the substrate. Indices are on the axes of each space group's standard setting. Each crystal was relaxed beforehand in r²SCAN+rVV10 in VASP. The learned potential PET-MAD ranked its faces and endings, and with D3 chose the arrangement, and but for magnetic metals and some other magnets set the film's thinning and inner displacements and each slab's far face, which DFT holds as they are. r²SCAN+rVV10 in our DFT code (PAW, 480 eV, dipole correction) relaxed up to 6 Å on each side of the interface, and the same atoms of each slab alone, for up to three pairs of endings. The values are those of the pair with the highest work of separation less the cost of its two cuts, which is the potential's less what the bare slabs gain in DFT. Band edges are those of the unstrained bulk crystals in HSE06, plus any spin–orbit shift from r²SCAN in VASP, lined up by the atoms' potentials in each slab's middle, and followed to the interface along any field there.", "check_against_measurements": {"summary": "The valence offsets were compared with published measurements on 103 pairs, whatever face was measured, and the conduction offsets on 40, many of them derived from measured gaps. They were 0.91 and 0.93 eV off (root mean square). Half of the valence offsets were within 0.38 eV, but 19 missed by over 1 eV, and the worst by 3.9 eV. Sorted afterwards, those with a face that is said to be made neutral by a partly filled plane, or with a warning of a field, did no better than predicting no change, and those with a gap of over 6 eV were about 1.2 eV off. The work and the dipole are unchecked. About a fifth of the library was added after this comparison: most of its magnets, ordered alloys and semimetals, every crystal of over 24 atoms, and those with Pr, Nd or a noble gas.", "properties": {"valence offset": {"bar": "missed, with a mean error in a change of 0.92 eV, against a bar of 0.35 and 1.76 for predicting no change", "least_change_taken_as_resolved": "0.95 eV"}, "conduction offset": {"bar": "missed, with a mean error in a change of 0.70 eV, against a bar of 0.35 and 1.42 for predicting no change", "least_change_taken_as_resolved": "0.95 eV"}}}, "known_limit": "Our DFT code often warns that a k-mesh, which is shifted off Γ, lacks the crystal's symmetry. For 107 bulk crystals with that warning, the HSE06 gaps were within 0.1 eV of VASP's. Its effect on the slabs is untested.", "warnings": ["Nothing tests how far the two crystals would react in time, or whether this interface could be grown. Other faces, endings or oxygen contents can give very different values."], "caution": "Some of these results are doubtful; see the notes after them.", "substrate": {"formula": "Ag2SO4", "space_group": "Fddd", "lattice_lengths_A": [5.774, 10.155, 12.617], "face": "(011)", "cells_in_the_ending": 1, "outer_planes_before_relaxing": "Ag₂O₂, S₂O₄ at 1.4 Å, Ag₂O₂ at 2.8 Å", "on_the_relaxed_bare_face": "each element's outermost atom lies at a depth of 0.0 Å for O, 0.4 Å for Ag and 1.2 Å for S", "hse06_gap_eV": 3.16, "r2scan_rvv10_gap_without_spin_orbit_coupling_eV": 1.77, "spin_orbit_coupling_included": true, "bare_ionisation_energy_eV": 7.05, "bare_electron_affinity_eV": 3.88}, "film": {"formula": "Ba2NF", "space_group": "R-3m", "lattice_lengths_A": [3.977, 3.977, 19.709], "face": "(10-14)", "cells_in_the_ending": 1, "outer_planes_before_relaxing": "Ba₂NF, Ba₂NF at 2.9 Å", "on_the_relaxed_bare_face": "each element's outermost atom lies at a depth of 0.0 Å for Ba, 0.2 Å for F and 0.4 Å for N", "note": "The lattice lengths are the unstrained crystal's, and the bare levels the strained film's.", "hse06_gap_eV": 1.84, "r2scan_rvv10_gap_without_spin_orbit_coupling_eV": 1.1, "spin_orbit_coupling_included": true, "bare_ionisation_energy_eV": 2.74, "bare_electron_affinity_eV": 0.9}, "fit": "3 cells of Ba₂NF(10-14) on 2 of Ag₂SO₄(011), with [20-2-1] along [01-1], in 93.5 Å² and 236 atoms; the film is strained by +1.0% and −3.2% in the plane and +0.7% along its normal", "values": {"valence_offset_eV": 0.97, "conduction_offset_eV": -0.35, "work_of_separation_J_per_m2": 1.46, "shortest_distance_across_A": 2.05, "interface_dipole_eV": -3.34, "alignment": "straddling (type I), with the lower conduction edge in Ba₂NF and the higher valence edge in Ba₂NF"}, "standard_errors": {}, "definitions": {"valence_offset_eV": "The film's valence edge less the substrate's.", "conduction_offset_eV": "The film's conduction edge less the substrate's.", "work_of_separation_J_per_m2": "The energy to part the interface into two relaxed slabs, with the film still strained.", "shortest_distance_across_A": "The shortest distance between an atom of the substrate and one of the film.", "interface_dipole_eV": "How far joining raises the film's levels against the substrate's, from where a common vacuum level puts them."}, "search": ["the learned potential PET-MAD, with D3's dispersion, relaxed 32 placings, and has a work of separation of 1.53 J/m² for this one", "Ag₂SO₄ ends, before relaxing and in one cell of its face, in Ag₂O₂, S₂O₄ at 1.4 Å, Ag₂O₂ at 2.8 Å", "Ba₂NF ends, before relaxing and in one cell of its face, in Ba₂NF, Ba₂NF at 2.9 Å"], "other_endings": [], "bonding": "shortest distance across 2.05 Å (N–Ag, the film's atom first); contacts within 1.17 times their covalent radii and 0.7 Å of both atoms' shortest: N–Ag 2.1 per nm² at 2.05–2.09 Å, Ba–O 18.2 per nm² at 2.60–3.26 Å", "structure": {"cell_A": [[0.0, 8.098, 0.0], [-11.549, 0.0, 0.0], [0.0, 0.0, 56.0]], "symbols": "Ag Ag O O O O S S O O O O Ag Ag Ag Ag O O O O S S O O O O Ag Ag Ag Ag O O O O S S O O O O Ag Ag Ag Ag O O O O S S O O O O Ag Ag Ag Ag O O O O S S O O O O Ag Ag Ag Ag O O O O S S O O O O Ag Ag Ag Ag O O O O S S O O O O Ag Ag Ag Ag O O O O S S O O O O Ag Ag Ag Ag O O O O S S O O O O Ag Ag Ag Ag O O O O S S O O O O Ag Ag Ba N F Ba Ba N F Ba Ba N F Ba Ba N F Ba Ba N F Ba Ba N F Ba Ba N F Ba Ba N F Ba Ba N F Ba Ba N F Ba Ba N F Ba Ba N F Ba Ba N F Ba Ba N F Ba Ba N F Ba Ba N F Ba Ba N F Ba Ba N F Ba Ba N F Ba Ba N F Ba Ba N F Ba Ba N F Ba Ba N F Ba Ba N F Ba", "substrate_atoms": 140, "positions_from_the_learned_potential_A": [[-4.23, 1.27, 7.88], [-0.12, 5.32, 7.87], [-2.26, 0.46, 7.51], [-2.09, 4.51, 7.51], [-3.85, 5.9, 8.46], [-0.5, 1.86, 8.45], [-1.36, 0.64, 8.65], [-2.99, 4.69, 8.65], [-0.47, 7.56, 8.8], [-3.88, 3.51, 8.81], [-2.21, 4.87, 9.92], [-2.13, 0.82, 9.92], [-0.17, 3.49, 10.18], [-4.18, 7.54, 10.18], [-1.41, 6.72, 11.17], [-2.93, 2.67, 11.17], [-5.18, 5.38, 11.47], [-4.92, 1.33, 11.47], [-0.84, 2.67, 12.54], [-3.49, 6.72, 12.54], [-4.33, 5.5, 12.68], [-0.0, 1.45, 12.68], [-3.49, 4.29, 12.82], [-0.84, 0.24, 12.82], [-4.93, 1.58, 13.9], [-5.17, 5.63, 13.9], [-2.89, 0.3, 14.12], [-1.44, 4.35, 14.12], [-4.33, 3.47, 15.2], [-0.0, 7.52, 15.2], [-2.29, 2.19, 15.42], [-2.04, 6.24, 15.42], [-3.73, 7.58, 16.5], [-0.6, 3.53, 16.5], [-1.44, 2.32, 16.64], [-2.89, 6.37, 16.64], [-0.6, 1.11, 16.78], [-3.73, 5.15, 16.78], [-2.04, 6.49, 17.85], [-2.29, 2.44, 17.85], [-0.0, 5.21, 18.07], [-4.33, 1.16, 18.07], [-1.44, 0.29, 19.16], [-2.89, 4.34, 19.16], [-5.17, 7.11, 19.38], [-4.93, 3.06, 19.38], [-0.84, 4.4, 20.46], [-3.49, 0.35, 20.46], [-4.33, 7.23, 20.59], [-0.0, 3.18, 20.59], [-3.49, 6.02, 20.73], [-0.84, 1.97, 20.73], [-4.94, 3.27, 21.83], [-5.2, 7.37, 21.81], [-2.62, 0.98, 22.52], [-1.5, 6.48, 21.78], [-4.89, 5.28, 23.01], [-0.04, 1.33, 23.1], [-2.12, 3.4, 22.74], [-4.33, 0.41, 24.34], [-4.09, 1.97, 26.19], [-0.81, 4.95, 24.11], [-1.96, 3.94, 24.08], [-4.11, 0.55, 25.81], [-1.67, 2.91, 25.08], [-5.25, 7.99, 26.49], [-2.83, 8.01, 26.2], [-3.2, 4.72, 24.44], [-6.47, 7.13, 24.51], [-3.73, 4.72, 26.52], [-10.01, 1.27, 7.88], [-5.89, 5.32, 7.87], [-8.04, 0.46, 7.51], [-7.87, 4.51, 7.51], [-9.63, 5.9, 8.46], [-6.28, 1.86, 8.45], [-7.13, 0.64, 8.65], [-8.77, 4.69, 8.65], [-6.25, 7.56, 8.8], [-9.65, 3.51, 8.81], [-7.99, 4.87, 9.92], [-7.91, 0.82, 9.92], [-5.95, 3.49, 10.18], [-9.95, 7.54, 10.18], [-7.18, 6.72, 11.17], [-8.7, 2.67, 11.17], [-10.96, 5.38, 11.47], [-10.7, 1.33, 11.47], [-6.62, 2.67, 12.54], [-9.26, 6.72, 12.54], [-10.1, 5.5, 12.68], [-5.77, 1.45, 12.68], [-9.26, 4.29, 12.82], [-6.62, 0.24, 12.82], [-10.7, 1.58, 13.9], [-10.95, 5.63, 13.9], [-8.66, 0.3, 14.12], [-7.22, 4.35, 14.12], [-10.1, 3.47, 15.2], [-5.77, 7.52, 15.2], [-8.06, 2.19, 15.42], [-7.82, 6.24, 15.42], [-9.51, 7.58, 16.5], [-6.37, 3.53, 16.5], [-7.22, 2.32, 16.64], [-8.66, 6.37, 16.64], [-6.37, 1.11, 16.78], [-9.51, 5.15, 16.78], [-7.82, 6.49, 17.85], [-8.06, 2.44, 17.85], [-5.77, 5.21, 18.07], [-10.1, 1.16, 18.07], [-7.22, 0.29, 19.16], [-8.66, 4.34, 19.16], [-10.95, 7.11, 19.38], [-10.7, 3.06, 19.38], [-6.62, 4.4, 20.46], [-9.26, 0.35, 20.46], [-10.1, 7.23, 20.59], [-5.77, 3.18, 20.59], [-9.26, 6.02, 20.73], [-6.62, 1.97, 20.73], [-10.68, 3.31, 21.82], [-10.91, 7.33, 21.84], [-8.65, 2.13, 22.03], [-7.36, 6.11, 22.03], [-10.0, 5.2, 23.19], [-6.07, 1.64, 23.29], [-7.45, 3.92, 23.61], [-8.41, 0.07, 23.64], [-10.06, 1.38, 24.87], [-6.47, 5.06, 25.52], [-7.49, 4.04, 25.1], [-9.33, 0.08, 24.84], [-7.15, 2.74, 25.71], [-10.29, 7.04, 24.76], [-8.52, 8.06, 26.08], [-8.84, 4.47, 25.53], [-1.4, 7.42, 24.32], [-0.22, 4.86, 26.26], [-11.5, 3.71, 48.49], [-1.88, 1.99, 48.13], [-1.87, 5.92, 48.28], [-3.81, 0.06, 48.27], [-1.88, 1.85, 45.57], [-3.8, 8.03, 45.55], [-3.8, 4.01, 45.68], [-1.88, 6.16, 45.46], [-11.5, 8.0, 42.73], [-1.88, 6.1, 42.66], [-1.88, 2.05, 42.66], [-3.8, 4.2, 42.58], [-1.88, 6.01, 39.89], [-3.8, 4.11, 39.82], [-3.8, 0.06, 39.81], [-1.88, 2.21, 39.74], [-11.5, 4.02, 37.04], [-1.88, 2.12, 36.97], [-1.88, 6.17, 36.97], [-3.8, 0.22, 36.9], [-1.88, 2.02, 34.2], [-3.8, 0.12, 34.13], [-3.8, 4.17, 34.13], [-1.88, 6.32, 34.05], [-11.46, 0.1, 31.29], [-1.86, 6.32, 31.23], [-1.79, 2.38, 31.45], [-3.77, 4.38, 31.06], [-1.93, 6.54, 28.51], [-11.51, 4.54, 28.25], [-11.47, 0.68, 28.53], [-1.86, 2.43, 27.81], [-3.8, 3.71, 48.49], [-5.73, 1.99, 48.13], [-5.72, 5.92, 48.28], [-7.66, 0.06, 48.27], [-5.73, 1.85, 45.57], [-7.65, 8.03, 45.55], [-7.65, 4.01, 45.68], [-5.73, 6.16, 45.46], [-3.8, 8.0, 42.73], [-5.73, 6.1, 42.66], [-5.73, 2.05, 42.66], [-7.65, 4.2, 42.58], [-5.73, 6.01, 39.89], [-7.65, 4.11, 39.82], [-7.65, 0.06, 39.81], [-5.73, 2.21, 39.74], [-3.8, 4.02, 37.04], [-5.73, 2.12, 36.97], [-5.73, 6.17, 36.97], [-7.65, 0.22, 36.9], [-5.73, 2.02, 34.2], [-7.65, 0.12, 34.13], [-7.65, 4.17, 34.13], [-5.73, 6.32, 34.05], [-3.83, 0.08, 31.4], [-5.73, 6.31, 31.35], [-5.72, 2.28, 31.31], [-7.73, 4.33, 31.17], [-5.93, 6.19, 28.42], [-3.85, 4.52, 28.54], [-3.61, 0.82, 28.92], [-5.83, 2.4, 28.19], [-7.65, 3.71, 48.49], [-9.58, 1.99, 48.13], [-9.57, 5.92, 48.28], [-11.5, 0.06, 48.27], [-9.58, 1.85, 45.57], [-11.5, 8.03, 45.55], [-11.5, 4.01, 45.68], [-9.58, 6.16, 45.46], [-7.65, 8.0, 42.73], [-9.58, 6.1, 42.66], [-9.58, 2.05, 42.66], [-11.5, 4.2, 42.58], [-9.58, 6.01, 39.89], [-11.5, 4.11, 39.82], [-11.5, 0.06, 39.81], [-9.58, 2.21, 39.74], [-7.65, 4.02, 37.04], [-9.58, 2.12, 36.97], [-9.58, 6.17, 36.97], [-11.5, 0.22, 36.9], [-9.58, 2.02, 34.2], [-11.5, 0.12, 34.13], [-11.5, 4.17, 34.13], [-9.58, 6.32, 34.05], [-7.7, 0.05, 31.34], [-9.62, 6.32, 31.4], [-9.64, 2.31, 31.52], [-11.42, 4.4, 30.85], [-9.39, 6.22, 28.03], [-7.76, 4.28, 28.7], [-7.74, 0.54, 28.75], [-9.4, 2.48, 27.52]], "relaxed_positions_A": [[-4.23, 1.27, 7.88], [-0.12, 5.32, 7.87], [-2.26, 0.46, 7.51], [-2.09, 4.51, 7.51], [-3.85, 5.9, 8.46], [-0.5, 1.86, 8.45], [-1.36, 0.64, 8.65], [-2.99, 4.69, 8.65], [-0.47, 7.56, 8.8], [-3.88, 3.51, 8.81], [-2.21, 4.87, 9.92], [-2.13, 0.82, 9.92], [-0.17, 3.49, 10.18], [-4.18, 7.54, 10.18], [-1.41, 6.72, 11.17], [-2.93, 2.67, 11.17], [-5.18, 5.38, 11.47], [-4.92, 1.33, 11.47], [-0.84, 2.67, 12.54], [-3.49, 6.72, 12.54], [-4.33, 5.5, 12.68], [0.0, 1.45, 12.68], [-3.49, 4.29, 12.82], [-0.84, 0.24, 12.82], [-4.93, 1.58, 13.9], [-5.17, 5.63, 13.9], [-2.89, 0.3, 14.12], [-1.44, 4.35, 14.12], [-4.33, 3.47, 15.2], [0.0, 7.52, 15.2], [-2.29, 2.19, 15.42], [-2.04, 6.24, 15.42], [-3.73, 7.58, 16.5], [-0.6, 3.53, 16.5], [-1.44, 2.32, 16.64], [-2.89, 6.37, 16.64], [-0.6, 1.11, 16.78], [-3.73, 5.15, 16.78], [-2.04, 6.49, 17.85], [-2.29, 2.44, 17.85], [0.0, 5.21, 18.07], [-4.33, 1.16, 18.07], [-1.44, 0.29, 19.16], [-2.89, 4.34, 19.16], [-5.17, 7.11, 19.38], [-4.93, 3.06, 19.38], [-0.84, 4.4, 20.46], [-3.49, 0.35, 20.46], [-4.33, 7.23, 20.59], [0.0, 3.18, 20.59], [-3.49, 6.02, 20.73], [-0.84, 1.97, 20.73], [-4.93, 3.33, 21.79], [-5.2, 7.38, 21.81], [-2.61, 0.42, 22.71], [-1.41, 6.11, 22.0], [-3.52, 6.18, 23.7], [-0.01, 1.22, 23.01], [-2.17, 2.65, 22.9], [-4.49, 0.61, 24.49], [-4.26, 2.1, 26.37], [-1.03, 4.4, 24.1], [-2.09, 3.33, 24.18], [-4.27, 0.68, 25.97], [-1.72, 2.44, 25.3], [-5.43, 8.12, 26.62], [-3.0, 8.14, 26.36], [-3.43, 3.98, 24.44], [-6.19, 7.09, 24.24], [-3.86, 4.72, 26.44], [-10.01, 1.27, 7.88], [-5.89, 5.32, 7.87], [-8.04, 0.46, 7.51], [-7.87, 4.51, 7.51], [-9.63, 5.9, 8.46], [-6.28, 1.86, 8.45], [-7.13, 0.64, 8.65], [-8.77, 4.69, 8.65], [-6.25, 7.56, 8.8], [-9.65, 3.51, 8.81], [-7.99, 4.87, 9.92], [-7.91, 0.82, 9.92], [-5.95, 3.49, 10.18], [-9.95, 7.54, 10.18], [-7.18, 6.72, 11.17], [-8.7, 2.67, 11.17], [-10.96, 5.38, 11.47], [-10.7, 1.33, 11.47], [-6.62, 2.67, 12.54], [-9.26, 6.72, 12.54], [-10.1, 5.5, 12.68], [-5.77, 1.45, 12.68], [-9.26, 4.29, 12.82], [-6.62, 0.24, 12.82], [-10.7, 1.58, 13.9], [-10.95, 5.63, 13.9], [-8.66, 0.3, 14.12], [-7.22, 4.35, 14.12], [-10.1, 3.47, 15.2], [-5.77, 7.52, 15.2], [-8.06, 2.19, 15.42], [-7.82, 6.24, 15.42], [-9.51, 7.58, 16.5], [-6.37, 3.53, 16.5], [-7.22, 2.32, 16.64], [-8.66, 6.37, 16.64], [-6.37, 1.11, 16.78], [-9.51, 5.15, 16.78], [-7.82, 6.49, 17.85], [-8.06, 2.44, 17.85], [-5.77, 5.21, 18.07], [-10.1, 1.16, 18.07], [-7.22, 0.29, 19.16], [-8.66, 4.34, 19.16], [-10.95, 7.11, 19.38], [-10.7, 3.06, 19.38], [-6.62, 4.4, 20.46], [-9.26, 0.35, 20.46], [-10.1, 7.23, 20.59], [-5.77, 3.18, 20.59], [-9.26, 6.02, 20.73], [-6.62, 1.97, 20.73], [-10.67, 3.32, 21.81], [-10.92, 7.35, 21.83], [-8.57, 2.15, 22.04], [-7.2, 6.26, 21.77], [-10.34, 5.28, 23.2], [-5.79, 2.49, 23.67], [-7.82, 4.47, 23.62], [-8.19, 0.22, 23.7], [-9.99, 1.52, 24.7], [-7.09, 5.55, 25.69], [-7.83, 4.39, 25.1], [-9.17, 0.28, 24.83], [-7.18, 3.12, 25.56], [-10.05, 7.17, 24.83], [-8.47, 8.43, 26.14], [-9.23, 4.43, 25.6], [-1.08, 7.21, 24.56], [-0.57, 4.86, 26.19], [-11.69, 3.93, 48.5], [-2.07, 2.2, 48.14], [-2.06, 6.13, 48.29], [-4.0, 0.28, 48.27], [-2.07, 2.06, 45.58], [-3.99, 8.24, 45.56], [-3.99, 4.22, 45.69], [-2.07, 6.37, 45.47], [-11.69, 8.22, 42.74], [-2.07, 6.32, 42.67], [-2.07, 2.27, 42.67], [-3.99, 4.42, 42.59], [-2.07, 6.22, 39.9], [-3.99, 4.32, 39.83], [-3.99, 0.27, 39.82], [-2.07, 2.42, 39.75], [-11.69, 4.23, 37.05], [-2.07, 2.33, 36.98], [-2.07, 6.38, 36.98], [-3.99, 0.43, 36.9], [-2.07, 2.24, 34.21], [-3.99, 0.34, 34.14], [-3.99, 4.38, 34.14], [-2.07, 6.53, 34.06], [-11.65, 0.25, 31.27], [-2.05, 6.45, 31.31], [-1.96, 2.48, 31.31], [-3.96, 4.47, 31.07], [-2.15, 6.65, 28.46], [-11.75, 4.75, 28.2], [-11.62, 0.78, 28.56], [-2.1, 2.52, 27.99], [-3.99, 3.93, 48.5], [-5.92, 2.2, 48.14], [-5.91, 6.13, 48.29], [-7.85, 0.28, 48.27], [-5.92, 2.06, 45.58], [-7.84, 8.24, 45.56], [-7.84, 4.22, 45.69], [-5.92, 6.37, 45.47], [-3.99, 8.22, 42.74], [-5.92, 6.32, 42.67], [-5.92, 2.27, 42.67], [-7.84, 4.42, 42.59], [-5.92, 6.22, 39.9], [-7.84, 4.32, 39.83], [-7.84, 0.27, 39.82], [-5.92, 2.42, 39.75], [-3.99, 4.23, 37.05], [-5.92, 2.33, 36.98], [-5.92, 6.38, 36.98], [-7.84, 0.43, 36.9], [-5.92, 2.24, 34.21], [-7.84, 0.34, 34.14], [-7.84, 4.38, 34.14], [-5.92, 6.53, 34.06], [-4.03, 0.17, 31.42], [-5.94, 6.41, 31.38], [-5.94, 2.4, 31.31], [-7.91, 4.49, 31.15], [-6.13, 6.27, 28.37], [-4.04, 4.69, 28.52], [-3.92, 0.95, 29.02], [-6.11, 2.44, 28.17], [-7.84, 3.93, 48.5], [-9.77, 2.2, 48.14], [-9.76, 6.13, 48.29], [-11.7, 0.28, 48.27], [-9.77, 2.06, 45.58], [-11.69, 8.24, 45.56], [-11.69, 4.22, 45.69], [-9.77, 6.37, 45.47], [-7.84, 8.22, 42.74], [-9.77, 6.32, 42.67], [-9.77, 2.27, 42.67], [-11.69, 4.42, 42.59], [-9.77, 6.22, 39.9], [-11.69, 4.32, 39.83], [-11.69, 0.27, 39.82], [-9.77, 2.42, 39.75], [-7.84, 4.23, 37.05], [-9.77, 2.33, 36.98], [-9.77, 6.38, 36.98], [-11.69, 0.43, 36.9], [-9.77, 2.24, 34.21], [-11.69, 0.34, 34.14], [-11.69, 4.38, 34.14], [-9.77, 6.53, 34.06], [-7.92, 0.21, 31.32], [-9.79, 6.46, 31.48], [-9.83, 2.43, 31.51], [-11.57, 4.57, 30.83], [-9.58, 6.31, 27.66], [-8.02, 4.32, 28.66], [-7.95, 0.56, 28.77], [-9.68, 2.5, 27.44]], "largest_force_eV_per_A": 0.048}, "notes_on_the_results": {"warnings": ["The slab of Ba₂NF carries a field, by which its levels are put 0.16 eV higher at the interface than in its middle. The values are less sure for that.", "The joined cell has next to no gap in r²SCAN, so the offsets depend on how the states there are filled.", "The joined cell has rearranged, moving an atom of O in Ag₂SO₄ by 2.9 Å, and another search could end elsewhere."]}, "run_times": ["structure search with the learned potential PET-MAD and D3 (236 atoms): 1,036 s on 16 vCPUs (AMD EPYC).", "r²SCAN+rVV10 potentials and edges of a bulk crystal in our DFT code, 2 runs (4 to 14 atoms): 5 to 7 s each on 16 vCPUs (AMD EPYC).", "HSE06 band edges of a bulk crystal in our DFT code, 2 runs (4 to 14 atoms): 5 to 24 s each on 16 vCPUs (AMD EPYC).", "r²SCAN+rVV10 relaxation of a slab in our DFT code, 5 runs (96 to 236 atoms): 148 to 3,974 s each on 16 vCPUs (AMD EPYC, Intel Xeon).", "r²SCAN+rVV10 single point of a slab in our DFT code, 3 runs (96 to 236 atoms): 149 to 758 s each on 16 vCPUs (AMD EPYC, Intel Xeon)."]}